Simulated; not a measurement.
{"title": "Native point defects in Al3Li", "crystal": {"formula": "Al3Li", "structure": "L12", "space group": "Pm-3m (221)", "r²SCAN conventional cell's edges in Å, and its angles": [4.001, 4.001, 4.001, 90.0, 90.0, 90.0]}, "method": "Plane-wave PAW DFT in our DFT code, in a periodic cell of 108 sites, at the perfect crystal's lattice at 0 K, with no spin–orbit coupling or zero-point energy. The learned potential PET-MAD proposed the starting structures, and gives none of the values. Structures and vibrations are r²SCAN's, without spin, with 0.25 eV of Gaussian smearing and k-points about 0.26 Å⁻¹ apart. Energies are single points on an interpolated mesh that is three times as fine, extrapolated from 0.15 eV of smearing to none, each with a search for lower electronic and magnetic states at 0.37 Å⁻¹. PBEsol and RPBE take those structures, scaled to their own volumes of the crystal. The smooth cutoff's middle is 360 eV in r²SCAN and 360 eV in the others. Each energy is corrected to zero pressure, by r²SCAN's stress and bulk modulus. The vibrations of 3 higher forms were run separately, in 2 minutes on an H100, and aren't among its listed runs.", "lab_check": "This method missed its lab check. The main method differed from the measured values of 12 energies of vacancies' formation and migration by 12% on average; 5 elements' activation energies of self-diffusion by 3% on average; 5 elements' diffusion coefficients at high temperatures by a factor of 6.9 on average (all too low); 7 tracers' activation energies in compounds by 27% on average (5 too high); and 4 tracers' diffusion coefficients in compounds by a factor of 110 on average (all too low). Those are in Al, Co, Cu, Mo, MoSi2, Ni2Si, Ni3Al, NiAl, TiAl and W, and we found no firm value for Ru, Rh or Ir. Only the compounds' tracers were outside our limits. Compounds were taken as exactly stoichiometric, though a slight excess of one element can move their energies by more than these misses.", "our_tests": "In r²SCAN, in five or six crystals of high symmetry, cells of over twice the size moved 24 single defects' formation energies by 2% on average (0.13 eV at most), and 10 vacancies' barriers by 2% (0.08 eV). One of those cells' 9 searches for an interstitial missed its lowest form, by 0.2 eV. Denser k-points moved such energies by under 1% on average, and prefactors by up to threefold. A second search, on another potential, repeated 20 of 20 defects' barriers, and VASP's single points differed on 13 by under 1% on average (0.04 eV at most). A search can still miss a lower form or route. ", "about": "Defects are dilute and in equilibrium, which a real film may be far from at 400 °C or less. All methods take their entropies from r²SCAN's classical harmonic vibrations, with any under 1.0 THz raised to that, and with an even thermal expansion to first order. Electrons' and spins' entropies are left out. A compound's formation energies are effective ones: the slope of the Arrhenius plot of a defect's number at 300 °C, at a fixed composition, which is about zero for the defect that holds an excess. An excess of either element is held in solution, though a real crystal may shed it as another phase. Lengths are in Å, volumes in Å³, charges in e and moments in μB. Bader charges are rough, and are left out where the program found their basins unstable.", "search": "Each unlike site's vacancy or antisite was shaken, and an extra atom was tried in the holes and as dumbbells. DFT relaxed the lowest few of each. A compound's vacancy may fall lower by taking in an atom of the other element, which isn't sought here.", "supercell": [[12.0029, 0.0, 0.0], [0.0, 12.0029, 0.0], [0.0, 0.0, 12.0029]], "perfect crystal, in r²SCAN": {"Li": {"mean Bader charge": 0.85, "mean Bader volume": 3.3}, "Al": {"mean Bader charge": -0.28, "mean Bader volume": 20.2}}, "sets of far-apart defects that keep the composition, eV": {"the vacancies of one formula unit": {"r²SCAN": 3.39, "PBEsol": 3.58, "RPBE": 3.16}, "one antisite of each kind": {"r²SCAN": 0.55, "PBEsol": 0.5, "RPBE": 0.49}, "Al's vacancy and interstitial": {"r²SCAN": 3.39, "PBEsol": 3.53, "RPBE": 3.1}, "Li's vacancy and interstitial": {"r²SCAN": 2.74, "PBEsol": 2.62, "RPBE": 2.53}}, "defects": [{"defect": "Al vacancy", "stoichiometric": {"effective formation energy, eV": {"r²SCAN": 0.92, "PBEsol": 0.97, "RPBE": 0.87}, "log10 of its share of the sites at 400 °C": {"r²SCAN": -7.0, "PBEsol": -7.4, "RPBE": -6.6}}, "0.2 at.% more Al": {"effective formation energy, eV": {"r²SCAN": 0.95, "PBEsol": 0.99, "RPBE": 0.88}, "log10 of its share of the sites at 400 °C": {"r²SCAN": -7.0, "PBEsol": -7.4, "RPBE": -6.6}}, "0.2 at.% more Li": {"effective formation energy, eV": {"r²SCAN": 0.89, "PBEsol": 0.96, "RPBE": 0.85}, "log10 of its share of the sites at 400 °C": {"r²SCAN": -7.0, "PBEsol": -7.4, "RPBE": -6.6}}, "r²SCAN relaxation volume": -2.8, "in r²SCAN": {"parts": [{"part": "Al vacancy", "neighbours": {"Li": "4 at 2.75", "Al": "8 at 2.85"}, "neighbours in the perfect cell": {"Li": "4 at 2.83", "Al": "8 at 2.83"}, "neighbours' mean Bader charges": {"Li": 0.85, "Al": -0.34}}]}, "structure": {"elements, in order": "Li27Al80", "positions": [[0.0537, 0.0532, 0.0002], [-0.0005, -0.0008, 4.0099], [-0.0006, -0.0005, 7.9933], [0.0536, 3.9477, 0.0], [-0.0006, 4.0016, 4.0098], [-0.0005, 4.0017, 7.9931], [0.0143, 8.0022, 0.0001], [0.0094, 8.0018, 3.9969], [0.0095, 8.002, 8.006], [3.9472, 0.0543, -0.0001], [4.0014, -0.0004, 4.0095], [4.0018, -0.0005, 7.9931], [3.9472, 3.9463, 0.0001], [4.0015, 4.0015, 4.01], [4.0015, 4.0017, 7.9935], [3.9864, 8.0019, -0.0001], [3.9914, 8.002, 3.9969], [3.9912, 8.002, 8.0061], [8.0021, 0.0145, -0.0001], [8.002, 0.0096, 3.9969], [8.0022, 0.0097, 8.0061], [8.002, 3.9867, -0.0001], [8.002, 3.9915, 3.997], [8.002, 3.9914, 8.0061], [8.0018, 8.002, 0.0001], [8.0016, 8.0021, 3.993], [8.002, 8.002, 8.01], [2.0006, 0.0048, 2.0371], [0.0051, 2.0004, 2.0374], [2.0005, 2.0004, 4.0199], [2.0005, -0.0058, 6.0015], [-0.0056, 2.0006, 6.0016], [2.0009, 2.0005, 7.9837], [2.0006, 0.0051, 9.9656], [0.0051, 2.0006, 9.9659], [2.0004, 5.9688, 0.0], [2.0007, 3.9961, 2.0375], [-0.0004, 5.9954, 1.9992], [2.0005, 5.9875, 3.9935], [2.0006, 4.0068, 6.0016], [0.0023, 5.9995, 6.0014], [2.0004, 5.9876, 8.0094], [2.0003, 3.9963, 9.9656], [-0.0004, 5.9957, 10.0036], [2.0006, 10.0352, 0.0], [2.0005, 8.0017, 1.9987], [-0.0002, 10.0083, 1.9993], [2.0004, 10.0162, 3.9933], [2.0003, 8.002, 6.0014], [0.0023, 10.0045, 6.0015], [2.0004, 10.0165, 8.0096], [2.0005, 8.002, 10.0044], [-0.0003, 10.0084, 10.0037], [5.9692, 2.0005, -0.0001], [5.9953, -0.0001, 1.9992], [3.9963, 2.0009, 2.0377], [5.9878, 2.0006, 3.9936], [5.9994, 0.0024, 6.0014], [4.0069, 2.0006, 6.0016], [5.9878, 2.0005, 8.0093], [5.9957, -0.0002, 10.0035], [3.9969, 2.0008, 9.9653], [5.989, 5.9889, -0.0001], [5.9954, 4.0012, 1.9992], [4.0012, 5.9952, 1.9993], [5.9961, 5.9962, 3.9957], [5.9994, 3.9987, 6.0016], [3.9985, 5.9996, 6.0015], [5.9962, 5.9962, 8.0072], [5.9955, 4.0012, 10.0034], [4.0012, 5.9952, 10.0035], [5.9889, 10.0149, -0.0001], [5.9943, 8.002, 1.9919], [4.001, 10.0085, 1.9992], [5.996, 10.0078, 3.9956], [5.9924, 8.002, 6.0015], [3.9985, 10.0045, 6.0016], [5.9963, 10.0077, 8.0072], [5.9945, 8.0019, 10.0108], [4.0012, 10.0087, 10.0035], [10.0354, 2.0005, 0.0001], [10.0086, -0.0003, 1.9993], [8.0021, 2.0004, 1.9986], [10.0165, 2.0004, 3.9936], [10.0045, 0.0025, 6.0015], [8.0019, 2.0004, 6.0015], [10.0166, 2.0005, 8.0097], [10.0087, -0.0003, 10.0038], [8.0023, 2.0005, 10.0043], [10.0147, 5.9892, 0.0001], [10.0085, 4.0012, 1.9994], [8.0018, 5.9944, 1.9921], [10.0075, 5.9963, 3.9958], [10.0043, 3.9986, 6.0016], [8.0018, 5.9925, 6.0015], [10.0077, 5.9962, 8.0073], [10.0088, 4.0013, 10.0036], [8.0019, 5.9945, 10.0109], [10.0146, 10.0147, 0.0002], [10.0094, 8.002, 1.9922], [8.0017, 10.0096, 1.9921], [10.0078, 10.0077, 3.9956], [10.0115, 8.0021, 6.0015], [8.0019, 10.0116, 6.0014], [10.0077, 10.0077, 8.0073], [10.0095, 8.0021, 10.011], [8.0019, 10.0096, 10.0109]]}}, {"defect": "Li vacancy", "stoichiometric": {"effective formation energy, eV": {"r²SCAN": 0.62, "PBEsol": 0.66, "RPBE": 0.56}, "log10 of its share of the sites at 400 °C": {"r²SCAN": -5.1, "PBEsol": -5.4, "RPBE": -4.6}}, "0.2 at.% more Al": {"effective formation energy, eV": {"r²SCAN": 0.54, "PBEsol": 0.62, "RPBE": 0.52}, "log10 of its share of the sites at 400 °C": {"r²SCAN": -5.0, "PBEsol": -5.3, "RPBE": -4.6}}, "0.2 at.% more Li": {"effective formation energy, eV": {"r²SCAN": 0.71, "PBEsol": 0.71, "RPBE": 0.61}, "log10 of its share of the sites at 400 °C": {"r²SCAN": -5.1, "PBEsol": -5.4, "RPBE": -4.7}}, "r²SCAN relaxation volume": -5.0, "in r²SCAN": {"parts": [{"part": "Li vacancy", "neighbours": {"Al": "12 at 2.79"}, "neighbours in the perfect cell": {"Al": "12 at 2.83"}, "neighbours' mean Bader charges": {"Al": -0.21}}]}, "structure": {"elements, in order": "Li26Al81", "positions": [[0.0002, 0.0001, 3.9929], [-0.0001, -0.0002, 8.0104], [0.0, 3.9928, 0.0001], [0.0, 3.9928, 3.9926], [0.0, 3.9926, 8.0103], [-0.0001, 8.0098, -0.0001], [-0.0001, 8.0102, 3.9926], [-0.0001, 8.0102, 8.0104], [3.9928, -0.0001, 0.0], [3.9927, 0.0, 3.9927], [3.9926, 0.0001, 8.0103], [3.9927, 3.9925, 0.0], [3.9991, 3.9991, 3.9991], [3.999, 3.999, 8.0037], [3.9927, 8.0102, -0.0001], [3.9991, 8.0038, 3.9991], [3.999, 8.0038, 8.0037], [8.0102, 0.0001, 0.0], [8.0103, 0.0003, 3.9925], [8.0102, 0.0001, 8.0103], [8.0102, 3.9927, 0.0], [8.0038, 3.9992, 3.999], [8.0038, 3.999, 8.0037], [8.0101, 8.0103, -0.0001], [8.0038, 8.0041, 3.9991], [8.0038, 8.0039, 8.0036], [1.9712, 1.971, 0.0001], [1.9714, -0.0003, 1.9708], [0.0002, 1.9712, 1.9709], [1.9963, 1.9964, 3.9959], [1.999, -0.0001, 6.0015], [0.0, 1.999, 6.0015], [1.9962, 1.9962, 8.0071], [1.971, -0.0002, 10.032], [-0.0001, 1.971, 10.0319], [1.9989, 6.0014, 0.0], [1.9962, 3.9958, 1.9963], [-0.0001, 6.0017, 1.9988], [1.9987, 6.0014, 3.9981], [1.9986, 3.9983, 6.0014], [0.0, 6.0016, 6.0015], [1.9986, 6.0015, 8.0047], [1.9962, 3.9956, 10.0068], [0.0, 6.0015, 10.0039], [1.9712, 10.0317, 0.0002], [1.9963, 8.0071, 1.9964], [0.0, 10.0317, 1.9709], [1.9963, 10.0065, 3.9958], [1.9986, 8.0048, 6.0015], [-0.0001, 10.004, 6.0016], [1.996, 10.0066, 8.0073], [1.9963, 8.007, 10.0067], [0.0, 10.0315, 10.0324], [6.0015, 1.999, 0.0], [6.0015, 0.0001, 1.9988], [3.9957, 1.9962, 1.9963], [6.0014, 1.9988, 3.9981], [6.0014, 0.0001, 6.0014], [3.9982, 1.9987, 6.0014], [6.0014, 1.9987, 8.0047], [6.0015, 0.0, 10.0039], [3.9957, 1.9962, 10.0067], [6.0014, 6.0015, 0.0], [6.0014, 3.9982, 1.9987], [3.9982, 6.0014, 1.9987], [6.0014, 6.0015, 3.9969], [6.0013, 3.9971, 6.0014], [3.997, 6.0016, 6.0013], [6.0015, 6.0015, 8.0057], [6.0013, 3.9982, 10.0041], [3.9981, 6.0015, 10.0041], [6.0014, 10.004, -0.0001], [6.0015, 8.0048, 1.9987], [3.9958, 10.0066, 1.9964], [6.0014, 10.0043, 3.998], [6.0015, 8.006, 6.0013], [3.9982, 10.0043, 6.0015], [6.0014, 10.0043, 8.0046], [6.0015, 8.0048, 10.004], [3.9956, 10.0067, 10.0065], [10.0317, 1.971, -0.0001], [10.0324, 0.0, 1.9709], [8.0074, 1.9961, 1.9963], [10.0066, 1.9963, 3.9957], [10.004, 0.0001, 6.0015], [8.0047, 1.9987, 6.0013], [10.0067, 1.9961, 8.0072], [10.0318, -0.0001, 10.0317], [8.0071, 1.9962, 10.0067], [10.0039, 6.0015, 0.0], [10.0067, 3.9957, 1.9963], [8.0047, 6.0015, 1.9987], [10.0041, 6.0016, 3.9981], [10.0044, 3.9983, 6.0014], [8.0058, 6.0014, 6.0013], [10.0042, 6.0014, 8.0047], [10.0067, 3.9957, 10.0066], [8.0047, 6.0013, 10.0041], [10.0316, 10.0318, -0.0002], [10.0065, 8.0073, 1.9962], [8.0072, 10.0069, 1.9962], [10.0066, 10.0066, 3.9957], [10.0042, 8.0048, 6.0015], [8.0047, 10.0045, 6.0014], [10.0068, 10.0068, 8.0075], [10.0065, 8.0071, 10.0065], [8.0071, 10.0067, 10.0065]]}}, {"defect": "Al on Li's site", "stoichiometric": {"effective formation energy, eV": {"r²SCAN": 0.27, "PBEsol": 0.25, "RPBE": 0.25}, "log10 of its share of the sites at 400 °C": {"r²SCAN": -2.3, "PBEsol": -2.1, "RPBE": -2.1}}, "0.2 at.% more Al": {"effective formation energy, eV": {"r²SCAN": 0.17, "PBEsol": 0.19, "RPBE": 0.19}, "log10 of its share of the sites at 400 °C": {"r²SCAN": -2.2, "PBEsol": -2.0, "RPBE": -2.0}}, "0.2 at.% more Li": {"effective formation energy, eV": {"r²SCAN": 0.38, "PBEsol": 0.31, "RPBE": 0.3}, "log10 of its share of the sites at 400 °C": {"r²SCAN": -2.4, "PBEsol": -2.1, "RPBE": -2.1}}, "r²SCAN relaxation volume": 0.8, "in r²SCAN": {"parts": [{"part": "Al on Li's site", "neighbours": {"Al": "12 at 2.83"}, "Bader charge": 0.16, "Bader volume": 15.4}]}, "structure": {"elements, in order": "Li26Al82", "positions": [[0.0002, 0.0, 4.0113], [0.0, -0.0003, 7.9917], [0.0, 4.0116, 0.0001], [0.0001, 4.0054, 4.0053], [0.0001, 4.0051, 7.9977], [0.0001, 7.9912, -0.0001], [-0.0001, 7.9976, 4.0052], [-0.0001, 7.9975, 7.9976], [4.0116, -0.0001, 0.0], [4.0054, 0.0, 4.0053], [4.0052, -0.0001, 7.9976], [4.0052, 4.0052, 0.0001], [4.0048, 4.0048, 4.0046], [4.0045, 4.0046, 7.9983], [4.0053, 7.9976, 0.0], [4.0048, 7.9983, 4.0047], [4.0047, 7.9982, 7.9981], [7.9916, 0.0, -0.0002], [7.9976, 0.0002, 4.0053], [7.9977, 0.0, 7.9977], [7.9976, 4.0052, 0.0], [7.9983, 4.0048, 4.0047], [7.9982, 4.0045, 7.9982], [7.9976, 7.9976, -0.0001], [7.9983, 7.9984, 4.0046], [7.9981, 7.9982, 7.9981], [2.0023, 2.0021, 0.0002], [2.0029, 0.0, 2.0023], [0.0001, 2.0024, 2.0024], [2.0044, 2.0043, 4.003], [1.9998, -0.0001, 6.0014], [0.0001, 1.9999, 6.0014], [2.0043, 2.0042, 7.9999], [2.0023, -0.0003, 10.0006], [0.0, 2.0021, 10.0009], [1.9999, 6.0016, 0.0], [2.0043, 4.0031, 2.0043], [0.0001, 6.0016, 1.9998], [2.0031, 6.0015, 4.0027], [2.003, 4.0028, 6.0014], [0.0, 6.0015, 6.0015], [2.003, 6.0014, 8.0001], [2.0042, 4.0028, 9.9989], [-0.0001, 6.0014, 10.0029], [2.0026, 10.0005, 0.0002], [2.0044, 8.0, 2.0044], [0.0002, 10.0006, 2.0023], [2.0043, 9.9986, 4.003], [2.003, 8.0001, 6.0013], [-0.0001, 10.003, 6.0015], [2.0042, 9.9985, 7.9999], [2.0043, 7.9996, 9.9985], [0.0002, 10.0002, 10.0012], [6.0015, 1.9998, 0.0], [6.0016, 0.0001, 1.9998], [4.0032, 2.0043, 2.0042], [6.0015, 2.0031, 4.0028], [6.0015, 0.0001, 6.0015], [4.0028, 2.003, 6.0014], [6.0013, 2.003, 8.0], [6.0015, -0.0001, 10.0029], [4.0029, 2.0041, 9.9987], [6.0015, 6.0015, -0.0001], [6.0016, 4.0029, 2.003], [4.0029, 6.0015, 2.003], [6.0015, 6.0015, 4.0056], [6.0013, 4.0056, 6.0015], [4.0056, 6.0015, 6.0014], [6.0014, 6.0014, 7.9971], [6.0013, 4.0026, 9.9998], [4.0027, 6.0014, 9.9998], [6.0016, 10.003, 0.0], [6.0015, 8.0002, 2.003], [4.0032, 9.9986, 2.0044], [6.0015, 9.9999, 4.0027], [6.0015, 7.9973, 6.0013], [4.0028, 9.9999, 6.0014], [6.0014, 9.9999, 8.0], [6.0014, 8.0001, 9.9998], [4.003, 9.9986, 9.9986], [10.0006, 2.0023, 0.0], [10.0008, 0.0001, 2.0024], [8.0, 2.0041, 2.0044], [9.9986, 2.0043, 4.003], [10.0031, 0.0001, 6.0015], [8.0002, 2.003, 6.0015], [9.9989, 2.0041, 8.0], [10.0009, -0.0002, 10.0007], [7.9998, 2.0042, 9.9985], [10.003, 6.0015, 0.0], [9.9987, 4.003, 2.0044], [8.0002, 6.0015, 2.0031], [9.9998, 6.0015, 4.0027], [10.0, 4.0028, 6.0013], [7.9973, 6.0014, 6.0013], [9.9998, 6.0013, 8.0], [9.9986, 4.0029, 9.9986], [8.0001, 6.0013, 9.9998], [10.0006, 10.0006, -0.0002], [9.9987, 8.0, 2.0041], [8.0, 9.9987, 2.0043], [9.9985, 9.9985, 4.003], [9.9998, 8.0001, 6.0015], [8.0001, 9.9999, 6.0015], [9.9987, 9.9986, 7.9999], [9.9984, 7.9997, 9.9984], [7.9999, 9.9985, 9.9984], [0.0001, -0.0001, 0.0004]]}}, {"defect": "Li on Al's site", "stoichiometric": {"effective formation energy, eV": {"r²SCAN": 0.28, "PBEsol": 0.25, "RPBE": 0.25}, "log10 of its share of the sites at 400 °C": {"r²SCAN": -2.3, "PBEsol": -2.1, "RPBE": -2.1}}, "0.2 at.% more Al": {"effective formation energy, eV": {"r²SCAN": 0.38, "PBEsol": 0.31, "RPBE": 0.31}, "log10 of its share of the sites at 400 °C": {"r²SCAN": -2.4, "PBEsol": -2.1, "RPBE": -2.1}}, "0.2 at.% more Li": {"effective formation energy, eV": {"r²SCAN": 0.17, "PBEsol": 0.19, "RPBE": 0.19}, "log10 of its share of the sites at 400 °C": {"r²SCAN": -2.2, "PBEsol": -2.0, "RPBE": -2.0}}, "r²SCAN relaxation volume": 1.0, "in r²SCAN": {"parts": [{"part": "Li on Al's site", "neighbours": {"Li": "4 at 2.82", "Al": "8 at 2.85"}, "Bader charge": 0.84, "Bader volume": 3.6}]}, "structure": {"elements, in order": "Li28Al80", "positions": [[0.0063, 0.0067, -0.0001], [0.0007, 0.0008, 4.0093], [0.0007, 0.0009, 7.9936], [0.0066, 3.9945, 0.0001], [0.0008, 4.0003, 4.0093], [0.0009, 4.0003, 7.9936], [0.0094, 8.0021, -0.0001], [0.0071, 8.002, 3.9976], [0.0072, 8.0021, 8.0052], [3.9944, 0.0066, 0.0], [4.0002, 0.0007, 4.0094], [4.0002, 0.0008, 7.9936], [3.9946, 3.9943, -0.0001], [4.0003, 4.0002, 4.0093], [4.0002, 4.0002, 7.9937], [3.9917, 8.002, -0.0001], [3.994, 8.002, 3.9977], [3.9939, 8.0021, 8.0053], [8.002, 0.0094, 0.0], [8.0019, 0.0071, 3.9978], [8.002, 0.0072, 8.0052], [8.0019, 3.9915, -0.0001], [8.0019, 3.9939, 3.9978], [8.002, 3.9938, 8.0052], [8.002, 8.0019, -0.0001], [8.002, 8.0019, 3.996], [8.0021, 8.002, 8.0069], [2.0004, 2.0004, -0.0004], [2.0005, 0.0016, 2.0293], [0.0016, 2.0005, 2.0294], [2.0005, 2.0005, 4.0235], [2.0005, -0.0063, 6.0014], [-0.0061, 2.0005, 6.0014], [2.0005, 2.0005, 7.9793], [2.0004, 0.0017, 9.9737], [0.0014, 2.0005, 9.9736], [2.0006, 5.9824, -0.0001], [2.0006, 3.9994, 2.0294], [-0.0003, 6.0012, 2.0023], [2.0006, 5.9921, 3.9965], [2.0005, 4.0072, 6.0015], [0.0038, 5.9997, 6.0015], [2.0005, 5.9922, 8.0064], [2.0005, 3.9995, 9.9735], [-0.0003, 6.0012, 10.0005], [2.0005, 10.0215, -0.0001], [2.0006, 8.002, 2.0022], [-0.0004, 10.0028, 2.0023], [2.0005, 10.0119, 3.9964], [2.0006, 8.002, 6.0014], [0.0037, 10.0043, 6.0015], [2.0005, 10.0119, 8.0065], [2.0005, 8.0021, 10.0006], [-0.0005, 10.0028, 10.0006], [5.9826, 2.0005, -0.0001], [6.0013, -0.0003, 2.0023], [3.9994, 2.0004, 2.0293], [5.9921, 2.0005, 3.9967], [5.9996, 0.0036, 6.0016], [4.0071, 2.0005, 6.0015], [5.9921, 2.0005, 8.0064], [6.0013, -0.0004, 10.0005], [3.9995, 2.0004, 9.9736], [6.0004, 6.0003, -0.0001], [6.0012, 4.0013, 2.0023], [4.0015, 6.0012, 2.0023], [5.9968, 5.9968, 3.9976], [5.9996, 3.9974, 6.0016], [3.9973, 5.9996, 6.0015], [5.9969, 5.9969, 8.0055], [6.0012, 4.0014, 10.0005], [4.0014, 6.0013, 10.0005], [6.0004, 10.0036, 0.0], [5.9976, 8.0019, 1.9941], [4.0015, 10.0028, 2.0023], [5.9969, 10.0071, 3.9975], [5.9933, 8.0019, 6.0015], [3.9973, 10.0043, 6.0015], [5.997, 10.007, 8.0055], [5.9976, 8.0019, 10.0087], [4.0015, 10.0028, 10.0006], [10.0213, 2.0005, 0.0], [10.0026, -0.0002, 2.0024], [8.0019, 2.0005, 2.0024], [10.0118, 2.0005, 3.9967], [10.0044, 0.0036, 6.0015], [8.002, 2.0005, 6.0015], [10.0119, 2.0005, 8.0064], [10.0027, -0.0004, 10.0005], [8.002, 2.0005, 10.0005], [10.0036, 6.0003, 0.0], [10.0027, 4.0013, 2.0024], [8.0019, 5.9973, 1.9942], [10.0072, 5.9968, 3.9975], [10.0044, 3.9974, 6.0015], [8.002, 5.9933, 6.0015], [10.0072, 5.9969, 8.0055], [10.0028, 4.0015, 10.0005], [8.002, 5.9974, 10.0087], [10.0035, 10.0036, 0.0001], [10.0064, 8.0019, 1.9942], [8.0019, 10.0065, 1.9942], [10.0071, 10.0071, 3.9974], [10.0107, 8.002, 6.0014], [8.002, 10.0107, 6.0015], [10.0071, 10.0071, 8.0055], [10.0065, 8.002, 10.0087], [8.002, 10.0064, 10.0087]]}}, {"defect": "Al on Li's site and Li interstitial, which the Al interstitial can turn into", "stoichiometric": {"effective formation energy, eV": {"r²SCAN": 2.36, "PBEsol": 2.17, "RPBE": 2.19}, "log10 of its share of the sites at 400 °C": {"r²SCAN": -15.4, "PBEsol": -14.0, "RPBE": -14.2}}, "0.2 at.% more Al": {"effective formation energy, eV": {"r²SCAN": 2.33, "PBEsol": 2.15, "RPBE": 2.18}, "log10 of its share of the sites at 400 °C": {"r²SCAN": -15.4, "PBEsol": -14.0, "RPBE": -14.2}}, "0.2 at.% more Li": {"effective formation energy, eV": {"r²SCAN": 2.39, "PBEsol": 2.19, "RPBE": 2.21}, "log10 of its share of the sites at 400 °C": {"r²SCAN": -15.4, "PBEsol": -14.0, "RPBE": -14.2}}, "r²SCAN relaxation volume": 16.4, "in r²SCAN": {"parts": [{"part": "Al on Li's site", "neighbours": {"Li": "1 at 2.80", "Al": "4 at 2.85, 8 at 2.88"}, "Bader charge": 0.14, "Bader volume": 15.8}, {"part": "Li interstitial", "neighbours": {"Li": "1 at 2.01", "Al": "4 at 2.42, 1 at 2.80"}, "Bader charge": 0.79, "Bader volume": 3.1}], "dumbbell": "Li and Li share Li's site, 2.01 Å apart along about ⟨001⟩.", "the parts' distances from each other, from an antisite's lattice site": [2.87], "other atoms far off any site, with that distance": [["Li", 0.89]]}, "structure": {"elements, in order": "Li27Al82", "positions": [[0.0006, -0.0001, 4.8868], [0.0002, 0.0, 7.9615], [0.0001, 4.0654, -0.0486], [0.0, 4.0234, 4.0106], [0.0, 4.038, 8.0314], [0.0001, 7.9375, -0.0486], [0.0, 7.9795, 4.0105], [0.0, 7.9649, 8.0314], [4.0654, 0.0, -0.0485], [4.0234, 0.0, 4.0106], [4.0381, -0.0001, 8.0316], [4.0183, 4.0182, -0.0073], [3.9913, 3.9912, 4.0066], [4.0134, 4.0134, 7.9977], [4.0182, 7.9846, -0.0073], [3.9913, 8.0116, 4.0065], [4.0136, 7.9894, 7.9978], [7.9376, 0.0001, -0.0489], [7.9795, -0.0001, 4.0106], [7.9651, 0.0, 8.0313], [7.9846, 4.0183, -0.0074], [8.0115, 3.9912, 4.0066], [7.9895, 4.0134, 7.9977], [7.9848, 7.9847, -0.0073], [8.0117, 8.0117, 4.0065], [7.9895, 7.9894, 7.9978], [-0.0006, 0.0001, 2.8737], [2.0333, 2.0335, -0.0299], [2.2036, -0.0001, 1.8815], [0.0, 2.2041, 1.8814], [1.9253, 1.9252, 3.9912], [2.1298, -0.0002, 6.109], [0.0, 2.1295, 6.1087], [2.0264, 2.0264, 8.035], [2.0008, 0.0, 10.0177], [0.0001, 2.0009, 10.0176], [2.0121, 6.0014, 0.0013], [2.0263, 4.0172, 2.0063], [0.0, 6.0014, 1.9998], [2.0062, 6.0015, 4.0064], [2.0109, 4.0053, 5.9966], [0.0, 6.0014, 6.004], [2.0115, 6.0015, 7.99], [2.0112, 4.0125, 9.9967], [0.0, 6.0015, 9.9927], [2.0336, 9.9695, -0.0299], [2.0263, 7.9858, 2.0063], [0.0, 9.7991, 1.8813], [1.9253, 10.0776, 3.9911], [2.011, 7.9975, 5.9966], [0.0001, 9.8732, 6.1087], [2.0265, 9.9764, 8.0351], [2.0113, 7.9905, 9.9967], [0.0001, 10.0022, 10.0177], [6.0015, 2.0121, 0.0013], [6.0015, 0.0, 1.9998], [4.0171, 2.0262, 2.0063], [6.0015, 2.0061, 4.0063], [6.0015, 0.0, 6.0041], [4.0054, 2.0109, 5.9967], [6.0015, 2.0114, 7.99], [6.0015, 0.0, 9.9927], [4.0124, 2.0112, 9.9967], [6.0015, 6.0015, 0.0011], [6.0014, 4.0096, 2.0101], [4.0096, 6.0015, 2.01], [6.0015, 6.0014, 4.0087], [6.0015, 4.007, 5.9926], [4.0071, 6.0014, 5.9926], [6.0015, 6.0014, 7.9876], [6.0015, 4.0058, 9.995], [4.0058, 6.0014, 9.995], [6.0015, 9.9909, 0.0012], [6.0014, 7.9933, 2.01], [4.0172, 9.9766, 2.0063], [6.0015, 9.9967, 4.0064], [6.0015, 7.9959, 5.9926], [4.0053, 9.9919, 5.9966], [6.0016, 9.9914, 7.99], [6.0015, 7.9972, 9.9951], [4.0124, 9.9916, 9.9967], [9.9697, 2.0336, -0.03], [9.7987, 0.0, 1.881], [7.9857, 2.0263, 2.0063], [10.0777, 1.9251, 3.9909], [9.8736, 0.0, 6.1086], [7.9977, 2.0109, 5.9966], [9.9766, 2.0264, 8.0351], [10.0024, 0.0, 10.0175], [7.9906, 2.0112, 9.9966], [9.9909, 6.0015, 0.0013], [9.9765, 4.0173, 2.0062], [7.9933, 6.0015, 2.0101], [9.9968, 6.0014, 4.0063], [9.992, 4.0052, 5.9965], [7.9959, 6.0014, 5.9926], [9.9915, 6.0015, 7.9899], [9.9917, 4.0125, 9.9966], [7.9971, 6.0015, 9.995], [9.9696, 9.9695, -0.0301], [9.9766, 7.9858, 2.0062], [7.9857, 9.9766, 2.0061], [10.0777, 10.0777, 3.991], [9.992, 7.9977, 5.9966], [7.9977, 9.992, 5.9966], [9.9765, 9.9765, 8.035], [9.9918, 7.9905, 9.9967], [7.9905, 9.9917, 9.9966], [-0.0002, 0.0003, 0.0778]]}}, {"defect": "Al interstitial", "stoichiometric": {"effective formation energy, eV": {"r²SCAN": 2.47, "PBEsol": 2.56, "RPBE": 2.24}, "log10 of its share of the sites at 400 °C": {"r²SCAN": -13.5, "PBEsol": -14.3, "RPBE": -11.8}}, "0.2 at.% more Al": {"effective formation energy, eV": {"r²SCAN": 2.44, "PBEsol": 2.55, "RPBE": 2.22}, "log10 of its share of the sites at 400 °C": {"r²SCAN": -13.5, "PBEsol": -14.3, "RPBE": -11.8}}, "0.2 at.% more Li": {"effective formation energy, eV": {"r²SCAN": 2.49, "PBEsol": 2.58, "RPBE": 2.25}, "log10 of its share of the sites at 400 °C": {"r²SCAN": -13.6, "PBEsol": -14.3, "RPBE": -11.8}}, "r²SCAN relaxation volume": 48.2, "in r²SCAN": {"parts": [{"part": "Al interstitial", "neighbours": {"Al": "6 at 2.51"}}]}}, {"defect": "Al interstitial", "stoichiometric": {"effective formation energy, eV": {"r²SCAN": 2.49, "PBEsol": 2.56, "RPBE": 2.26}, "log10 of its share of the sites at 400 °C": {"r²SCAN": -13.8, "PBEsol": -14.4, "RPBE": -12.1}}, "0.2 at.% more Al": {"effective formation energy, eV": {"r²SCAN": 2.46, "PBEsol": 2.55, "RPBE": 2.24}, "log10 of its share of the sites at 400 °C": {"r²SCAN": -13.8, "PBEsol": -14.4, "RPBE": -12.1}}, "0.2 at.% more Li": {"effective formation energy, eV": {"r²SCAN": 2.51, "PBEsol": 2.58, "RPBE": 2.27}, "log10 of its share of the sites at 400 °C": {"r²SCAN": -13.8, "PBEsol": -14.4, "RPBE": -12.1}}, "r²SCAN relaxation volume": 46.0, "note": "It has an unstable vibration, of 0.10i THz, and so may not be a minimum, though that counts here as a soft, stable one.", "in r²SCAN": {"parts": [{"part": "Al interstitial", "neighbours": {"Al": "1 at 2.47, 4 at 2.51, 1 at 2.79", "Li": "4 at 2.95"}}], "dumbbell": "Al and Al share Al's site, 2.47 Å apart along about ⟨001⟩.", "other atoms far off any site, with that distance": [["Al", 1.22]]}}, {"defect": "Li interstitial", "stoichiometric": {"effective formation energy, eV": {"r²SCAN": 2.11, "PBEsol": 1.95, "RPBE": 1.97}, "log10 of its share of the sites at 400 °C": {"r²SCAN": -14.2, "PBEsol": -13.0, "RPBE": -13.1}}, "0.2 at.% more Al": {"effective formation energy, eV": {"r²SCAN": 2.2, "PBEsol": 2.0, "RPBE": 2.01}, "log10 of its share of the sites at 400 °C": {"r²SCAN": -14.3, "PBEsol": -13.0, "RPBE": -13.2}}, "0.2 at.% more Li": {"effective formation energy, eV": {"r²SCAN": 2.03, "PBEsol": 1.91, "RPBE": 1.93}, "log10 of its share of the sites at 400 °C": {"r²SCAN": -14.2, "PBEsol": -13.0, "RPBE": -13.1}}, "r²SCAN relaxation volume": 16.3, "in r²SCAN": {"parts": [{"part": "Li interstitial", "neighbours": {"Li": "1 at 1.99", "Al": "4 at 2.43"}, "Bader charge": 0.8, "Bader volume": 3.1}], "dumbbell": "Li and Li share Li's site, 1.99 Å apart along about ⟨001⟩.", "other atoms far off any site, with that distance": [["Li", 1.0]]}, "structure": {"elements, in order": "Li28Al81", "positions": [[0.0, -0.0001, 3.9582], [-0.0004, 0.0002, 8.0444], [0.0002, 4.0158, 0.0], [0.0, 4.0455, 4.0398], [-0.0001, 4.0453, 7.9628], [-0.0001, 7.9868, -0.0002], [-0.0001, 7.9572, 4.0402], [0.0, 7.9578, 7.9631], [4.0155, 0.0001, -0.0003], [4.0456, 0.0, 4.0401], [4.045, -0.0001, 7.9629], [3.9861, 3.986, -0.0001], [4.0138, 4.0139, 4.0028], [4.0138, 4.0137, 8.0001], [3.986, 8.017, -0.0002], [4.0136, 7.9893, 4.0026], [4.0139, 7.9892, 7.9998], [7.9873, -0.0002, 0.0], [7.9574, 0.0, 4.04], [7.9576, -0.0001, 7.9629], [8.0169, 3.9862, 0.0], [7.989, 4.014, 4.0031], [7.9893, 4.0136, 8.0004], [8.0169, 8.017, 0.0], [7.989, 7.9892, 4.0028], [7.9891, 7.9892, 8.0001], [0.0006, -0.0013, 0.9975], [-0.0006, 0.0011, -0.9952], [1.9214, 1.9215, -0.0001], [2.1583, 0.0003, 2.1173], [0.0001, 2.1576, 2.1167], [2.0301, 2.0302, 4.0343], [2.0046, 0.0001, 6.0014], [-0.0001, 2.0047, 6.0012], [2.0301, 2.0302, 7.9682], [2.157, -0.0001, 9.8862], [0.0005, 2.1576, 9.8855], [2.0008, 6.0014, -0.0002], [2.0137, 4.0084, 1.997], [0.0, 6.0014, 2.0008], [2.0109, 6.0015, 3.9941], [2.009, 4.014, 6.0012], [-0.0001, 6.0015, 6.0016], [2.0109, 6.0015, 8.0085], [2.0137, 4.0084, 10.0055], [0.0, 6.0015, 10.0018], [1.9211, 10.0819, -0.0001], [2.0138, 7.9946, 1.9968], [-0.0002, 9.8442, 2.1172], [2.03, 9.9726, 4.0343], [2.009, 7.9891, 6.0015], [-0.0001, 9.9982, 6.0013], [2.0299, 9.973, 7.9685], [2.0137, 7.9947, 10.0057], [0.0002, 9.8462, 9.8864], [6.0016, 2.0007, 0.0], [6.0016, 0.0002, 2.0009], [4.0084, 2.0139, 1.9971], [6.0014, 2.011, 3.9943], [6.0014, -0.0001, 6.0016], [4.0138, 2.0091, 6.0014], [6.0015, 2.0108, 8.0088], [6.0014, 0.0001, 10.0019], [4.0082, 2.0137, 10.0058], [6.0014, 6.0016, 0.0], [6.0013, 4.0034, 1.9913], [4.0033, 6.0015, 1.9911], [6.0013, 6.0016, 3.9913], [6.0014, 4.0058, 6.0015], [4.0057, 6.0016, 6.0014], [6.0015, 6.0015, 8.0116], [6.0015, 4.0032, 10.0117], [4.0033, 6.0015, 10.0115], [6.0014, 10.0022, -0.0001], [6.0014, 7.9996, 1.9911], [4.0083, 9.9891, 1.997], [6.0014, 9.992, 3.9942], [6.0014, 7.9972, 6.0014], [4.0136, 9.9938, 6.0014], [6.0013, 9.9921, 8.0086], [6.0014, 7.9996, 10.0116], [4.0082, 9.9893, 10.0058], [10.0819, 1.921, 0.0005], [9.8451, 0.0001, 2.1169], [7.9946, 2.0141, 1.997], [9.9729, 2.03, 4.0341], [9.9981, 0.0, 6.0014], [7.989, 2.0091, 6.0014], [9.9728, 2.0298, 7.9687], [9.8454, -0.0005, 9.8858], [7.9948, 2.0134, 10.0061], [10.0021, 6.0015, 0.0001], [9.9891, 4.0084, 1.9971], [7.9995, 6.0015, 1.9914], [9.9919, 6.0014, 3.9943], [9.9938, 4.0137, 6.0014], [7.997, 6.0015, 6.0016], [9.992, 6.0016, 8.0088], [9.9892, 4.0081, 10.0061], [7.9997, 6.0015, 10.0116], [10.0821, 10.0816, -0.0001], [9.9888, 7.9945, 1.9972], [7.9945, 9.9893, 1.9971], [9.9726, 9.9728, 4.0343], [9.9937, 7.9891, 6.0015], [7.989, 9.9939, 6.0014], [9.9729, 9.9728, 7.9685], [9.9894, 7.9947, 10.0059], [7.9945, 9.9891, 10.0057]]}}, {"defect": "Li interstitial", "stoichiometric": {"effective formation energy, eV": {"r²SCAN": 2.27, "PBEsol": 2.21, "RPBE": 2.14}, "log10 of its share of the sites at 400 °C": {"r²SCAN": -14.9, "PBEsol": -14.4, "RPBE": -13.9}}, "0.2 at.% more Al": {"effective formation energy, eV": {"r²SCAN": 2.35, "PBEsol": 2.25, "RPBE": 2.18}, "log10 of its share of the sites at 400 °C": {"r²SCAN": -14.9, "PBEsol": -14.4, "RPBE": -13.9}}, "0.2 at.% more Li": {"effective formation energy, eV": {"r²SCAN": 2.19, "PBEsol": 2.16, "RPBE": 2.1}, "log10 of its share of the sites at 400 °C": {"r²SCAN": -14.8, "PBEsol": -14.4, "RPBE": -13.9}}, "r²SCAN relaxation volume": 26.4, "in r²SCAN": {"parts": [{"part": "Li interstitial", "neighbours": {"Al": "6 at 2.30"}, "Bader charge": 0.74, "Bader volume": 2.7}]}}], "run_times": ["r²SCAN relaxation of the crystal, and its stresses in each functional, in our DFT code (4 atoms): 23 s on 16 vCPUs (AMD EPYC).", "r²SCAN relaxation in our DFT code (108 atoms): 10 s on 16 vCPUs (AMD EPYC).", "r²SCAN single point, with a search for lower electronic states, in our DFT code, 10 runs (107 to 109 atoms): 11 to 25 s each on one H200.", "PBEsol single point, with a search for lower electronic states, in our DFT code, 10 runs (107 to 109 atoms): 9 to 17 s each on one H200.", "RPBE single point, with a search for lower electronic states, in our DFT code, 10 runs (107 to 109 atoms): 9 to 16 s each on one H200.", "r²SCAN vibrations in our DFT code, 8 runs (107 to 109 atoms): 8 to 42 s each on one H200.", "search for forms on a learned potential, 6 runs (107 to 109 atoms): 25 to 102 s each on 16 vCPUs (AMD EPYC, Intel Xeon).", "r²SCAN single points on proposed structures in our DFT code, 7 runs (107 to 109 atoms): 6 to 10 s each on one H200.", "r²SCAN relaxation in our DFT code, 12 runs (107 to 109 atoms): 6 to 12 s each on one H200."]}